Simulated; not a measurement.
{"subject": "a clean grain boundary", "material": "TaN (WC type)", "boundary": "Σ13 (31-40) twin boundary", "method": "Plane-wave PAW DFT in our DFT code, at 0 K, without vibrations or spin–orbit coupling. The cell is a periodic bicrystal of 72 atoms, with two equivalent boundaries about 13 Å apart. r²SCAN relaxed its atoms (to 0.01 eV/Å, from a shaken start in place of the program's test for saddles) and its third vector, with the other two held at r²SCAN's bulk lattice. The boundary's energy is the bicrystal's excess over the perfect crystal, on the same k-points in the plane. The work of separation is the energy to part one boundary into two faces in the same repeat, so it has no plastic work and no larger reconstruction. The faces are as the cut leaves them, and may keep part of the boundary. r²SCAN relaxed the faces on a coarser mesh, and their energy is on the bicrystal's. The values in PBEsol and RPBE are single points on r²SCAN's structures, scaled evenly to each method's own bulk volume. The bicrystal's mesh has 104 k-points, a Gaussian smearing of 0.15 eV is extrapolated to none, and the smooth cutoff's middle is 510 eV in r²SCAN, 480 eV in PBEsol and 480 eV in RPBE. The search for lower electronic states was on for these energies.", "search": "Potentials only proposed the structures. 6,827 trials, many with annealing, varied the grains' slide and the boundary's number of atoms, in repeats of up to 3 coincidence cells, at the crystal's own composition. Most ran on the learned potential NEP89, and the learned potential PET-MAD ranked the best. The first two searches, which were independent, did not end on the same energy. r²SCAN relaxed 3 candidates, and this is the lowest that ended soundly, or the simplest within 0.003 J/m² plus 0.7% of it. The cut is the weakest that the potential found among 62 flat and wavy ones, with the two weakest compared in r²SCAN.", "lab_check": "Our energies of conducting compounds' boundaries have no lab check, as we found no usable measurement.", "our_tests": "These are of samples from all our crystals. Of 62 boundaries searched again, about three times as long and from other seeds, 4 fell by 3 to 5% in energy and no other by over 1%. In 30, grains 1.7 times as thick changed the energy by 1.3% on average (at most 6.5%), and the excess volume by 0.03 Å (10% of its mean). Relaxing 13 again, with no symmetry and the program's own tolerances and test for saddles, left 12 within 0.5%, while one grain of the other transformed. On six, VASP's r²SCAN was within 3% of our DFT code's in the work of separation, and in the energy within 4%, or 0.003 J/m² for a twin of 0.02.", "doubts": ["Its work of separation is an upper bound, as a larger repeat or a further search may find a weaker cut.", "Some of these results are doubtful; see the notes after them."], "geometry": {"relation": "The upper grain is the lower one turned by 180° about the boundary's normal.", "disorientation_deg": 27.8, "lower_grain's_directions": {"x": "[0001]", "y": "[5-720]"}, "r²SCAN_lattice_constants_A": [2.937, 2.937, 2.885], "in_series": ["twins by 180° on planes through [0001], at 32.2° (twice the plane's angle to (11-20))", "twins by 180° about the boundary's normal"]}, "boundary_energy_J_m2": {"r²SCAN": 2.089, "PBEsol": 2.083, "RPBE": 1.715}, "work_of_separation_J_m2": {"r²SCAN": 4.46, "PBEsol": 4.67, "RPBE": 3.67}, "agreement": "The methods agree on the sign of the boundary's energy, and span 18% of r²SCAN's value. The methods agree on the sign of the work of separation, and span 22% of r²SCAN's value.", "r²SCAN_form": {"about": "A bond joins unlike atoms within 2.78 Å, so any between like atoms go uncounted. An atom is disturbed if its nearest shells, of twelve or more atoms, lie, as a root mean square, over a tenth of the shortest bond from their places in either grain. A hole's radius is the distance from its middle to the nearest nucleus. Counts are for one boundary.", "excess_volume_A3_per_A2": 0.3, "repeat_in_coincidence_cells": 1, "repeat's_area_A2": 30.5, "the_boundary's_plane_is": "no mirror or glide plane", "disturbed_atoms_per_nm2": 65.5, "net_bonds_missing_per_nm2": 19.6, "bonds_cut_in_separation_per_nm2": 16.4, "shortest_distances_A": {"bicrystal": {"N–N": 2.59, "N–Ta": 2.0, "Ta–Ta": 2.83}, "bulk": {"N–N": 2.88, "N–Ta": 2.23, "Ta–Ta": 2.88}}, "roomiest_hole's_radius_A": {"bicrystal": 2.16, "bulk": 1.84}}, "r²SCAN_sites": {"about": "The 12 most disturbed of the boundary's unlike sites, and then the bulk's.", "columns": ["element", "height_over_the_boundary_A", "in_each_repeat", "bonds", "shortest_bond_A", "mean_bond_A", "voronoi_volume_A3", "bader_charge_e"], "rows": [["Ta", 1.75, 1, 3, 2.0, 2.03, 14.3, 1.43], ["N", 0.29, 1, 5, 2.05, 2.2, 12.2, -1.66], ["Ta", -0.13, 1, 4, 2.13, 2.14, 13.2, 1.27], ["N", -0.67, 1, 5, 2.15, 2.19, 11.6, -1.62], ["N", -1.76, 1, 5, 2.13, 2.21, 11.2, -1.62], ["N", 0.44, 1, 5, 2.03, 2.09, 9.6, -1.63], ["Ta", -1.27, 1, 6, 2.03, 2.16, 10.0, 1.89], ["Ta", -2.58, 1, 5, 2.21, 2.23, 11.7, 1.33], ["Ta", -1.77, 1, 5, 2.24, 2.29, 13.6, 1.34], ["N", 1.41, 1, 5, 2.0, 2.1, 10.6, -1.72], ["Ta", 1.26, 1, 6, 2.11, 2.17, 10.5, 1.69], ["N", 3.76, 1, 5, 2.05, 2.13, 10.9, -1.7], ["Ta", "bulk", null, 6, 2.23, 2.23, 10.8, 1.66], ["N", "bulk", null, 6, 2.23, 2.23, 10.8, -1.66]]}, "r²SCAN_other_forms": [{"repeat_in_coincidence_cells": 1, "boundary_energy_J_m2": 2.387, "excess_volume_A3_per_A2": 0.23}, {"repeat_in_coincidence_cells": 1, "boundary_energy_J_m2": 2.528, "excess_volume_A3_per_A2": 0.54}], "r²SCAN_structure": {"about": "The relaxed bicrystal, in Cartesian Å. One boundary lies at z = 13.00, and the other at about 0.", "cell": [[2.885, 0.0, 0.0], [0.0, 10.588, 0.0], [0.0, 0.0, 25.998]], "atoms": ["N 0.72 4.06 0.29", "Ta 2.16 8.17 0.40", "N 0.72 6.65 0.44", "Ta 2.16 5.35 1.26", "N 0.72 0.65 1.41", "Ta 0.72 2.62 1.75", "N 0.72 8.63 2.16", "Ta 2.16 10.25 2.64", "N 0.72 5.77 2.94", "Ta 2.16 7.42 3.35", "N 0.72 3.00 3.76", "Ta 2.16 4.55 4.07", "N 0.72 0.11 4.28", "Ta 2.16 1.75 4.75", "N 0.72 7.84 5.00", "Ta 2.16 9.47 5.47", "N 0.72 4.99 5.72", "Ta 2.16 6.62 6.17", "N 0.72 2.12 6.43", "Ta 2.16 3.76 6.90", "N 0.72 9.87 7.11", "Ta 2.16 0.92 7.61", "N 0.72 7.03 7.81", "Ta 2.16 8.65 8.28", "N 0.72 4.18 8.53", "Ta 2.16 5.83 8.98", "N 0.72 1.35 9.31", "Ta 2.16 2.98 9.75", "N 0.72 9.02 9.90", "Ta 2.16 0.02 10.42", "N 0.72 6.29 10.66", "Ta 2.16 7.90 11.23", "N 0.72 3.47 11.24", "Ta 2.16 5.03 11.73", "N 2.16 1.14 12.33", "Ta 0.72 10.22 12.87", "N 2.16 6.52 13.29", "Ta 0.72 2.42 13.40", "N 2.16 3.94 13.44", "Ta 0.72 5.24 14.26", "N 2.16 9.94 14.41", "Ta 2.16 7.97 14.75", "N 2.16 1.96 15.16", "Ta 0.72 0.34 15.64", "N 2.16 4.82 15.94", "Ta 0.72 3.17 16.35", "N 2.16 7.59 16.76", "Ta 0.72 6.04 17.07", "N 2.16 10.48 17.28", "Ta 0.72 8.84 17.74", "N 2.16 2.75 18.00", "Ta 0.72 1.12 18.46", "N 2.16 5.60 18.72", "Ta 0.72 3.97 19.17", "N 2.16 8.47 19.43", "Ta 0.72 6.83 19.90", "N 2.16 0.71 20.11", "Ta 0.72 9.67 20.61", "N 2.16 3.56 20.81", "Ta 0.72 1.94 21.27", "N 2.16 6.40 21.53", "Ta 0.72 4.76 21.98", "N 2.16 9.24 22.31", "Ta 0.72 7.61 22.75", "N 2.16 1.56 22.90", "Ta 0.72 10.57 23.42", "N 2.16 4.30 23.66", "Ta 0.72 2.69 24.22", "N 2.16 7.12 24.24", "Ta 0.72 5.56 24.72", "N 0.72 9.45 25.33", "Ta 2.16 0.36 25.87"]}, "notes_on_the_results": {"doubts": ["Few or none of the search's random starts led straight to this form, so a lower one may well exist.", "In r²SCAN, PBEsol and RPBE the cleaved cell is spin-polarised."]}, "run_times": ["search for the boundary's low forms, on the learned potential NEP89 (in LAMMPS) and the learned potential PET-MAD, 5 runs: 1,197 to 1,412 s each on 16 vCPUs (AMD EPYC, Intel Xeon).", "r²SCAN relaxation of the bulk, in our DFT code (2 atoms): 33 s on 16 vCPUs (AMD EPYC).", "r²SCAN relaxation of one form of the boundary, with single points of it and of the perfect crystal, in our DFT code, 3 runs (68 to 72 atoms): 339 to 382 s each on 16 vCPUs (AMD EPYC).", "choice of the supercell (216 atoms): 1 s on 16 vCPUs (Intel Xeon).", "r²SCAN relaxation of the boundary's supercell, in our DFT code, 2 runs (216 atoms): 132 to 343 s each on 16 vCPUs (AMD EPYC).", "search for the weakest cut, on the learned potential PET-MAD (72 atoms): 75 s on 16 vCPUs (AMD EPYC).", "r²SCAN relaxation and single point of the cleaved cell, in our DFT code, 2 runs (72 atoms): 3,845 to 4,360 s each on 16 vCPUs (AMD EPYC).", "r²SCAN single points of the bicrystal and the perfect crystal, in our DFT code, 3 runs (68 to 72 atoms): 739 to 789 s each on 16 vCPUs (AMD EPYC).", "PBEsol relaxation of the bulk, in our DFT code (2 atoms): 27 s on 16 vCPUs (AMD EPYC).", "PBEsol single points of the bicrystal and the perfect crystal, in our DFT code (72 atoms): 357 s on 16 vCPUs (AMD EPYC).", "PBEsol single point of the cleaved cell, in our DFT code (72 atoms): 1,779 s on 16 vCPUs (AMD EPYC).", "RPBE relaxation of the bulk, in our DFT code (2 atoms): 26 s on 16 vCPUs (AMD EPYC).", "RPBE single points of the bicrystal and the perfect crystal, in our DFT code (72 atoms): 360 s on 16 vCPUs (AMD EPYC).", "RPBE single point of the cleaved cell, in our DFT code (72 atoms): 1,691 s on 16 vCPUs (AMD EPYC)."]}